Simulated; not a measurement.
{"title": "Diffusion of Cl through ordered Ta₄N₃, as an interstitial", "series": ["Cl in conducting nitrides, between the sites", "Light impurities in ordered Ta₄N₃, between the sites"], "method": "Plane-wave PAW DFT in VASP 6.6.1, in a neutral periodic cell of the ideal crystal, of fixed size, with no spin–orbit coupling. The supercells have no spin, though PBEsol tested the guest's main structures for a moment. The learned potentials PET-MAD-S 1.6 and PET-OMat-S 1.0 proposed structures and shaped the optimiser's steps, and give none of the values. r²SCAN relaxed them with quicker settings: a coarse 2×2×2 k-mesh, a smearing of 0.2 eV, a cutoff of 400 eV, and softer PAW datasets, some with fewer semicore shells. Those also gave the guest's force constants, by central differences with the host held still. Its final energies are single points at 500 eV, with the recommended or harder datasets, on a 5×5×5 mesh in the coarse mesh's density (Harris's energy), extrapolated from a smearing of 0.1 eV to none. For those each structure was given any symmetry that it had within 0.1 Å, and stretched to those datasets' lattice, which was relaxed at 800 eV. r²SCAN+rVV10, PBEsol and RPBE gave single points at those structures on the coarse mesh, stretched to each one's own lattice (for r²SCAN+rVV10 only to first order, by the pressure), and take r²SCAN's correction for the mesh and its force constants. Each relaxed its own gases and elements.", "search": "Between them the potentials found 73 forms and tried 307 paths. r²SCAN's runs on those that could matter numbered 100 for single points, 3 for relaxations and 22 for searches for saddles. Each new saddle that converged was followed down to its ends. Twenty random cases were searched again, harder and from another seed but with the same potentials. They gave no path that was over 0.02 eV (1%) lower. The guest may push out a host atom that stays near, but the crystal has no other defect. In a real film, grain boundaries are often much faster than the lattice.", "definitions": "A migration barrier is the highest saddle of the lowest path found on which the guest can travel without end in those directions, over its lowest form. Directions are on the conventional cell's three axes. The diffusivity is a lone interstitial's, from harmonic transition-state theory for each hop found, summed over the crystal's network of them. It counts only the guest's own vibrations, and leaves out the host's, tunnelling, recrossing, expansion, melting and changes of phase. The theory fails where a barrier is under a few kT, and an error of 0.1 eV is 0.75 decades at 400 °C. The activation energy and D₀ are those of the tangent to ln D against 1/kT. The permeability is the interstitials' steady flux times a film's thickness, with 1 bar of each named gas on one side and no guest on the other. It assumes a dilute solution, surfaces in equilibrium with the gases, and that no compound of the guest forms, so under a reactive gas it's only a coefficient, to be scaled down to the guest's real activity. A relaxation volume is the defect's swelling of the crystal at a fixed shape: the rise in the cell's pressure times its volume, over the bulk modulus for an even scaling of the perfect crystal. A free crystal's can differ much where the crystal is anisotropic or its atoms shift under pressure, and a small one even in sign. The strain energy is roughly what the even swelling would release, and hasn't been taken off.", "known_errors": "We found no sound measurement for this sort of guest and host, so these values are unchecked. In tests, a still finer mesh moved barriers by up to 0.04 eV (3%) in eight cases, harder datasets at 600 eV by up to 0.01 eV (1%) in six, and a self-consistent density by as much in five. The fine mesh's own correction can be 0.2 eV (about 10%), so the path that the coarse one chose may not be quite the lowest. The cell's size wasn't tested. Relaxation volumes come from the coarse mesh, and were up to 12% off for five interstitials, and probably about 20% for copper's vacancy, though one doubtful test gave 50%. A hop that seemed to lie well under the highest had only one single point, which can miss its top.", "doubts": ["Some of these results are doubtful; see the notes after them."], "host": {"name": "ordered Ta₄N₃", "structure": "Nb₄N₃ type, which is rock salt with ordered vacancies on a quarter of the nitrogen sites", "space_group": "I4/mmm (139)", "r²SCAN lattice constants, Å": [4.386, 4.386, 8.591], "r²SCAN bulk modulus, under a uniform stretch with no relaxation, GPa": 327, "supercell": "112 sites, about 12 Å or more from their images", "formation energy, eV per atom": {"r²SCAN": -1.03, "r²SCAN+rVV10": -1.1, "PBEsol": -1.1, "RPBE": -0.75}, "r²SCAN mean Bader charges, e": {"Ta": 1.38, "N": -1.84}}, "traps": "In r²SCAN, the N vacancy binds this guest by 0.74 eV. Such traps lower the effective diffusivity, but not the steady permeation by interstitials.", "values": {"migration barrier within the (0 0 1) plane, eV": {"static": {"r²SCAN": 4.58, "r²SCAN+rVV10": 4.62, "PBEsol": 4.11, "RPBE": 3.99}, "with zero-point energies": {"r²SCAN": 4.59, "r²SCAN+rVV10": 4.62, "PBEsol": 4.11, "RPBE": 3.99}}, "migration barrier in all three dimensions, eV": {"static": {"r²SCAN": 5.19, "r²SCAN+rVV10": 5.35, "PBEsol": 5.28, "RPBE": 4.67}, "with zero-point energies": {"r²SCAN": 5.19, "r²SCAN+rVV10": 5.34, "PBEsol": 5.28, "RPBE": 4.66}}, "agreement": "r²SCAN, r²SCAN+rVV10, PBEsol and RPBE put the lowest static barrier from 3.99 to 4.62 eV, a spread of 14% of r²SCAN's value.", "diffusivity in the fastest direction": {"direction, in r²SCAN at 400 °C": "within the (0 0 1) plane", "log₁₀ D, with D in m²/s": {"100 °C": {"r²SCAN": -67.5, "r²SCAN+rVV10": -68.0, "PBEsol": -61.1, "RPBE": -59.5}, "400 °C": {"r²SCAN": -39.9, "r²SCAN+rVV10": -40.1, "PBEsol": -36.3, "RPBE": -35.4}, "800 °C": {"r²SCAN": -27.1, "r²SCAN+rVV10": -27.2, "PBEsol": -24.8, "RPBE": -24.3}}, "activation energy at 400 °C, eV": {"r²SCAN": 4.59, "r²SCAN+rVV10": 4.62, "PBEsol": 4.11, "RPBE": 4.0}, "log₁₀ D₀ at 400 °C, with D₀ in m²/s": {"r²SCAN": -5.5, "r²SCAN+rVV10": -5.5, "PBEsol": -5.5, "RPBE": -5.5}}, "diffusivity in the slowest direction": {"direction, in r²SCAN at 400 °C": "along [0 0 1]", "log₁₀ D, with D in m²/s": {"100 °C": {"r²SCAN": -75.7, "r²SCAN+rVV10": -77.8, "PBEsol": -76.9, "RPBE": -68.6}, "400 °C": {"r²SCAN": -44.4, "r²SCAN+rVV10": -45.6, "PBEsol": -45.1, "RPBE": -40.5}, "800 °C": {"r²SCAN": -29.9, "r²SCAN+rVV10": -30.7, "PBEsol": -30.4, "RPBE": -27.5}}, "activation energy at 400 °C, eV": {"r²SCAN": 5.19, "r²SCAN+rVV10": 5.35, "PBEsol": 5.28, "RPBE": 4.67}, "log₁₀ D₀ at 400 °C, with D₀ in m²/s": {"r²SCAN": -5.5, "r²SCAN+rVV10": -5.5, "PBEsol": -5.5, "RPBE": -5.5}}, "log₁₀ of the permeability in the fastest direction, in atoms m⁻¹ s⁻¹": {"under Cl₂": {"100 °C": {"r²SCAN": -97.8, "r²SCAN+rVV10": -95.9, "PBEsol": -89.1, "RPBE": -96.2}, "400 °C": {"r²SCAN": -46.3, "r²SCAN+rVV10": -45.2, "PBEsol": -41.5, "RPBE": -45.4}, "800 °C": {"r²SCAN": -22.3, "r²SCAN+rVV10": -21.7, "PBEsol": -19.3, "RPBE": -21.8}}, "under HCl and H₂": {"100 °C": {"r²SCAN": -111.1, "r²SCAN+rVV10": -109.1, "PBEsol": -101.9, "RPBE": -108.6}, "400 °C": {"r²SCAN": -53.8, "r²SCAN+rVV10": -52.7, "PBEsol": -48.7, "RPBE": -52.5}, "800 °C": {"r²SCAN": -27.2, "r²SCAN+rVV10": -26.5, "PBEsol": -24.0, "RPBE": -26.4}}}}, "the lowest form, in r²SCAN": {"form": "The guest lies 1.98 Å from the nearest site, which is one of Ta.", "guest's nearest atoms' distances, Å": {"Ta": [2.5, 2.5, 2.53, 2.53, 2.53, 2.53], "N": [3.0, 3.0, 3.0, 3.0, 3.0, 3.0, 3.0, 3.0, 3.08, 3.08, 3.08, 3.08]}, "guest's Bader charge, e": -0.81, "guest's Bader volume, Å³": 15.1, "quanta of the guest's vibrations, meV": [36, 36, 40], "relaxation volume, Å³": 14.0, "strain energy of the fixed cell, eV": 0.15, "atoms around the guest (x y z from it, Å)": "Ta 0.00 0.00 2.50; Ta 0.00 0.00 -2.50; Ta 2.53 0.00 0.00; Ta 0.00 -2.53 0.00; Ta 0.00 2.53 0.00; Ta -2.53 0.00 0.00; N 2.14 0.00 2.10; N 2.14 0.00 -2.10; N 0.00 -2.14 -2.10; N 0.00 2.14 2.10; N 0.00 -2.14 2.10; N 0.00 2.14 -2.10; N -2.14 0.00 -2.10; N -2.14 0.00 2.10; N 2.18 -2.18 0.00; N 2.18 2.18 0.00; N -2.18 2.18 0.00; N -2.18 -2.18 0.00"}, "the highest saddle for travel within the (0 0 1) plane, in r²SCAN": {"on a hop in which": "the guest moves 3.17 Å", "form": "The guest lies 1.57 Å from the nearest site, which is one of Ta. Site with no atom of its own within 0.7 Å: N (1.6 Å from the guest). An atom of N (3.8 Å from the guest) lies off the sites, or shares one.", "guest's nearest atoms' distances, Å": {"Ta": [2.14, 2.14, 2.35, 2.42], "N": [2.47, 2.49]}, "guest's Bader charge, e": -0.95, "guest's Bader volume, Å³": 13.5, "quanta of the guest's vibrations across the path, meV": [40, 82], "relaxation volume, Å³": 18.9, "strain energy of the fixed cell, eV": 0.27, "atoms around the guest (x y z from it, Å)": "Ta 1.48 -1.44 -0.53; Ta -1.40 1.54 -0.48; Ta -1.12 -1.15 1.72; Ta 1.14 1.08 1.83; N -1.18 1.16 1.83; N 1.19 -1.26 1.78; Ta -1.15 -1.13 -2.42; N -1.04 1.10 -2.57; N 1.05 -1.11 -2.58; Ta 1.18 1.11 -2.60; Ta 3.23 1.11 -0.37; Ta -3.26 -1.09 -0.37; Ta 1.11 3.28 -0.38; Ta -1.08 -3.30 -0.39"}, "the highest saddle for travel in all three dimensions, in r²SCAN": {"on a hop in which": "an atom of N moves 1.15 Å", "form": "The guest is on a site of N, 0.28 Å from its centre. Site with no atom of its own within 0.7 Å: N (2.8 Å from the guest). An atom of N (2.8 Å from the guest) lies off the sites, or shares one. An atom of N (2.9 Å from the guest) lies off the sites, or shares one.", "guest's nearest atoms' distances, Å": {"Ta": [2.4, 2.42, 2.43, 2.44, 2.5, 2.53], "N": [2.77, 2.92, 3.07, 3.1]}, "guest's Bader charge, e": -1.06, "guest's Bader volume, Å³": 15.0, "quanta of the guest's vibrations, meV": [37, 39, 47], "relaxation volume, Å³": 28.2, "strain energy of the fixed cell, eV": 0.61, "atoms around the guest (x y z from it, Å)": "Ta 0.35 0.20 2.37; Ta -2.35 0.46 -0.35; Ta 0.24 0.29 -2.40; Ta 0.50 -2.38 0.23; Ta 0.24 2.48 -0.23; Ta 2.51 0.20 0.17; N -1.19 -2.40 -0.70; N -2.60 -0.93 0.95; N 0.23 -1.98 2.33; N -1.93 0.20 -2.42; N 0.22 2.36 2.12; N -1.97 2.50 -0.04; N 2.40 0.17 -2.15; N 2.55 -2.02 -0.01; N 2.43 2.39 -0.03"}, "path": {"about": "These hops can be repeated without end, with any steps between forms that differ by under 0.35 Å, which are taken to have no barrier and aren't listed. Energies here are r²SCAN's with the quicker settings, which can be 0.1 eV or more off, over form A, which is the lowest. A form with no energy wasn't fully relaxed in DFT, and its shape may be a learned potential's.", "forms": {"A": {"energy, eV": 0.0, "form": "The guest lies 1.98 Å from the nearest site, which is one of Ta.", "guest's nearest atoms' distances, Å": {"Ta": [2.5, 2.5, 2.53, 2.53, 2.53, 2.53], "N": [3.0, 3.0, 3.0, 3.0, 3.0, 3.0, 3.0, 3.0, 3.08, 3.08, 3.08, 3.08]}}, "B": {"energy, eV": null, "form": "The guest lies 1.96 Å from the nearest site, which is one of Ta. Site with no atom of its own within 0.7 Å: N (3.2 Å from the guest). An atom of N (3.7 Å from the guest) lies off the sites, or shares one.", "guest's nearest atoms' distances, Å": {"Ta": [2.45, 2.47, 2.5, 2.5, 2.51, 2.52], "N": [2.92, 2.96, 2.98, 2.99, 3.0, 3.01, 3.02, 3.04, 3.04, 3.17]}}, "C": {"energy, eV": null, "form": "The guest lies 1.98 Å from the nearest site, which is one of Ta. Site with no atom of its own within 0.7 Å: N (3.2 Å from the guest). An atom of N (4.6 Å from the guest) lies off the sites, or shares one.", "guest's nearest atoms' distances, Å": {"Ta": [2.47, 2.47, 2.47, 2.5, 2.51, 2.51], "N": [2.98, 2.99, 2.99, 3.0, 3.01, 3.01, 3.02, 3.02, 3.03, 3.06, 3.06]}}, "D": {"energy, eV": 0.58, "form": "The guest is on a site of N, 0.07 Å from its centre. An atom of N (3.0 Å from the guest) lies off the sites, or shares one.", "guest's nearest atoms' distances, Å": {"Ta": [2.42, 2.43, 2.47, 2.48, 2.56, 2.56], "N": [2.96, 2.96, 3.02, 3.02, 3.03, 3.05, 3.05, 3.08, 3.08]}}}, "hops": [{"from": "A", "to": "B", "in which": "an atom of N moves 1.74 Å", "top, eV": 3.9}, {"from": "B", "to": "C", "in which": "an atom of N moves 1.88 Å", "top, eV": 3.96}, {"from": "C", "to": "D", "in which": "the guest moves 3.17 Å", "top, eV": 4.6}, {"from": "D", "to": "C", "in which": "the guest moves 3.17 Å", "top, eV": 4.6}, {"from": "C", "to": "B", "in which": "an atom of N moves 1.88 Å", "top, eV": 3.96}, {"from": "B", "to": "A", "in which": "an atom of N moves 1.74 Å", "top, eV": 3.9}]}, "notes_on_the_results": {"doubts": ["The fixed cell holds 0.27 eV of strain with the highest saddle, and in a larger one its energy would probably be lower by half of that or more.", "The fixed cell holds 0.61 eV of strain with the highest saddle of a further direction, and in a larger one its energy would probably be lower by half of that or more.", "At a limiting saddle it's mostly the host's atoms that move, so its prefactor assumes a quantum of 20 meV for them.", "So high a barrier has many rival paths, and may be too high."]}, "run_times": ["a perfect crystal, relaxed in r²SCAN in VASP, 3 runs (1 to 7 atoms): 60 to 3,399 s each on 32 vCPUs (AMD EPYC, Intel Xeon).", "a perfect crystal, relaxed in PBEsol in VASP, 2 runs (1 to 7 atoms): 65 to 1,309 s each on 32 vCPUs (AMD EPYC, Intel Xeon).", "a perfect crystal, relaxed in RPBE in VASP, 2 runs (1 to 7 atoms): 53 to 1,514 s each on 32 vCPUs (AMD EPYC).", "a perfect crystal, relaxed in r²SCAN+rVV10 in VASP, 2 runs (1 to 7 atoms): 73 to 2,271 s each on 32 vCPUs (AMD EPYC, Intel Xeon).", "a reference gas, relaxed in r²SCAN in VASP, with its vibrations, 4 runs (2 atoms): 197 to 351 s each on 16 vCPUs (AMD EPYC).", "a reference gas, relaxed in PBEsol in VASP, with its vibrations, 4 runs (2 atoms): 118 to 195 s each on 16 vCPUs (AMD EPYC).", "a reference gas, relaxed in RPBE in VASP, with its vibrations, 4 runs (2 atoms): 90 to 185 s each on 16 vCPUs (AMD EPYC).", "a reference gas, relaxed in r²SCAN+rVV10 in VASP, with its vibrations, 4 runs (2 atoms): 550 to 1,448 s each on 16 vCPUs (AMD EPYC).", "single points in r²SCAN and r²SCAN+rVV10 in VASP, with Bader charges by critic2, and r²SCAN's levels on the fine mesh, 4 runs (112 to 113 atoms): 2,156 to 7,917 s each on 32 vCPUs (AMD EPYC, Intel Xeon).", "a PBEsol single point in VASP, on the coarse mesh, 4 runs (112 to 113 atoms): 511 to 635 s each on 16 vCPUs (AMD EPYC, Intel Xeon).", "a RPBE single point in VASP, on the coarse mesh, 4 runs (112 to 113 atoms): 616 to 1,144 s each on 16 vCPUs (AMD EPYC, Intel Xeon).", "a search for forms and paths with the learned potential PET-MAD-S 1.6, which only proposes structures (113 atoms): 3,321 s on 8 vCPUs (Intel Xeon).", "a search for forms and paths with the learned potential PET-OMat-S 1.0, which only proposes structures (113 atoms): 1,773 s on 8 vCPUs (AMD EPYC).", "the choice of the next runs, with any further paths from the learned potential PET-MAD-S 1.6, 23 runs: 3 to 362 s each on 4 vCPUs (AMD EPYC, Intel Xeon).", "a r²SCAN single point in VASP, to screen a proposed structure, 100 runs (113 atoms): 341 to 1,219 s each on 16 vCPUs (AMD EPYC, Intel Xeon).", "a r²SCAN relaxation in VASP, with the guest's force constants, 3 runs (113 atoms): 2,436 to 3,482 s each on 32 vCPUs (AMD EPYC, Intel Xeon).", "a r²SCAN search for a saddle in VASP, with the guest's force constants and a descent to its ends, 15 runs (113 atoms): 1,906 to 12,961 s each on 32 vCPUs (AMD EPYC, Intel Xeon).", "a r²SCAN search for a saddle in VASP, from an elastic band, with the guest's force constants and a descent to its ends, 7 runs (113 atoms): 2,307 to 35,590 s each on 32 vCPUs (AMD EPYC, Intel Xeon).", "PBEsol single points in VASP, with and without spin, 2 runs (113 atoms): 1,109 to 1,190 s each on 16 vCPUs (Intel Xeon)."]}